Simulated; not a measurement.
{"formula": "V2Ru3Pd3", "space_group": "Pmmm", "property": "plasma frequency and Fermi velocity", "method": {"name": "r²SCAN", "program": "The DFT code and BoltzTraP2 26.3.1", "known_error": "In our tests on 28 metals, its plasma frequencies missed the measured ones by 13% in the median and were mostly too high, most of all in the magnets Fe and FeSn, at 1.7 and 2.6 times the measured."}, "notes": ["BoltzTraP2 interpolated the bands from 2093 irreducible k-points. The sums over the Fermi surface are at 300 K, without spin–orbit coupling. The plasma frequency is Drude's, unscreened. All electrons are taken to have one mean free path λ, which isn't calculated. Correlations that make electrons heavier are left out."], "structure": {"cell": {"a": 3.798, "b": 3.904, "c": 7.428}, "sites": [["V", "2q", 0, 0, 0.2416], ["Ru", "1b", 0.5, 0, 0], ["Ru", "1d", 0.5, 0, 0.5], ["Ru", "1e", 0, 0.5, 0], ["Pd", "1g", 0, 0.5, 0.5], ["Pd", "2t", 0.5, 0.5, 0.2496]], "relaxed_in": "r²SCAN", "starting_structure": "a guess, made by putting other elements into a known structure and scaling its cell"}, "values": {"plasma_frequency_eV": 4.62, "rms_fermi_velocity_1e5_m_per_s": 4.15, "resistivity_times_mean_free_path_1e-16_ohm_m2": 10.6, "lowest_plasma_frequency_eV": 3.63, "highest_plasma_frequency_eV": 5.41, "resistivity_times_mean_free_path_along_best_axis_1e-16_ohm_m2": 8.05, "resistivity_times_mean_free_path_along_worst_axis_1e-16_ohm_m2": 15.9}, "ground_state": {"method": "r²SCAN", "program": "dft", "energy_above_hull_meV_per_atom": 113, "magnetic_order": "none"}, "notes_on_the_results": {"notes": ["The plasma frequency is 5.41 eV along b, 4.65 along a and 3.63 along c, with a root mean square of 4.62. On their own k-mesh, these sums have 0.65 states per eV and atom at the Fermi level.", "The resistivity times λ is 8.05 × 10⁻¹⁶ Ω m² along b, 10.4 along a and 15.9 along c, with a harmonic mean of 10.6."]}, "run_times": {"this_property": ["r²SCAN single point with band energies (8 atoms, 392 k-points, bands at 125 k-points): 15 s on 4 vCPUs (AMD EPYC).", "r²SCAN single point with band energies, 7 runs (8 atoms, 392 k-points): from 10 s (bands at 322 k-points) to 17 s (bands at 810 k-points) on 16 vCPUs (AMD EPYC), summing to 1.7 min.", "BoltzTraP2, band interpolation and Boltzmann transport, 4 runs (8 atoms, 10 bands): from 3 s (125 irreducible k-points) to 28 s (2,093 irreducible k-points) on 4 vCPUs (AMD EPYC), summing to 40 s.", "Together these used 30 vCPU-minutes."]}}